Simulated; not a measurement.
{"property": "nucleation of a metal on a surface: a small cluster, flat against heaped", "metal": "Cu", "atoms": 2, "substrate": "W(110)", "series": ["Cu clusters on W(110), by the number of atoms", "Clusters of 2 atoms on W(110), by the metal", "Clusters of 2 Cu atoms, by the substrate"], "slab": "The slab was cut from the bulk crystal, and its lowest 48 atoms are held. Its cell has 96 atoms.", "method": "Plane-wave PAW DFT, with a dipole correction, a 3×3 k-mesh and 0.15 eV of Gaussian smearing, from which the energies are extrapolated to none. r²SCAN+rVV10 (cutoff 450 eV) chose the structures. RPBE (420 eV) and PBEsol (420 eV) relaxed those again wherever they give a value, with no wider search. Each of these has its own lattice constant. In the DFT code each final energy had a search for lower electronic states with collinear spins, which doesn't try every magnetic order. There is no spin–orbit, zero-point or thermal term, and no vibrations were calculated. The free atom is in each method's lowest state, which needn't be the real atom's.", "search": "The learned potentials PET-MAD-S v1.6.0 and PET-OMat-S v1.0.0 (with D3) relaxed 200 random, grown and altered starts, and any that split or came within 4.3 Å of its periodic image was dropped. r²SCAN+rVV10 at 450 eV on a 2×2 k-mesh shifted off Γ began to relax 5 of their low structures, and went on with 3, of which 1 had the full settings. A potential also chose some of the relaxations' steps, but every structure here ends on DFT's own forces (at most 0.06 eV/Å, or 0.08 in the other relaxed methods).", "definitions": "A cluster is heaped if an atom sits on top of others, or stands over 1.2 Å above one and clearly further from the slab, so an upright one counts. Any other is called flat, and can be tilted, puckered or even three-dimensional. Either may be a saddle. One under which a bond of the slab has parted counts apart, as reacted. Reactions, alloying and defects weren't searched for. But for their difference, the energies are of the lower of flat and heaped, and a positive binding is a gain.", "known_errors": "This method missed our own marks against measurements. In r²SCAN+rVV10, dimers' binding on metals had a median error of 47% (0.09 eV; always guessing the measured median gives 34%), too strong in 6 of 14, with the right sign in 10 of 11 changes over 0.1 eV. Lone atoms' binding, nearly all on metals, had a median error of 26% (0.53 eV; always guessing the measured median gives 15%), too strong in 21 of 26, with the right sign in 48 of 62 changes over 0.1 eV. Whether the flat cluster of six is the lower gave the observed wetting in 50 of 59 pairs, and wrongly said 'wets' in 9 and 'does not wet' in 0, while guessing that metals alone are wetted gets 50. No nitride, silica or passivated face was among these. A search of twice the effort from another seed, on 25 random pairs of this sort, ended over 0.1 eV lower for 8 of 129 structures and as much higher for 1 (by at most 1.2 eV, or 11% of that one's binding against free atoms). It found 6 forms that the first hadn't, and missed 3. With a denser mesh (and a metal one layer thicker) or a wider sheet, the binding per atom of 12 clusters of four against free atoms moved by at most 0.09 eV (2%). Heaped less flat moved by at most 0.11 eV (10% of its mean size), but for one case whose new search missed the lowest heap, by 2.0 eV.", "energies_eV": {"binding per atom, against lone adatoms": {"r²SCAN+rVV10": 0.12, "RPBE": 0.07, "PBEsol": 0.11}, "binding of the last atom, against a lone adatom": {"r²SCAN+rVV10": 0.23, "RPBE": 0.13, "PBEsol": 0.23}, "energy per atom over the bulk metal": {"r²SCAN+rVV10": 0.09, "RPBE": -0.1, "PBEsol": 0.09}, "binding per atom, against free atoms": {"r²SCAN+rVV10": 4.04, "RPBE": 3.14, "PBEsol": 3.99}}, "agreement_on_the_sign": {"binding per atom, against lone adatoms": "all 3 methods agree"}, "forms_not_found": {"heaped": "Of the heaped structures that r²SCAN+rVV10 followed, 1 fell apart."}, "structures_in_r²SCAN+rVV10": {"surface_cell_ang": [[10.95, -7.74], [7.3, 10.33]], "flat": {"shape": "a line", "raised_atoms": 0, "distances_between_neighbours_ang": [2.5], "each_atom's_nearest_in_the_slab_ang": ["W 2.48, W 2.52, W 2.79", "W 2.48, W 2.52, W 2.79"], "heights_over_the_clean_slab's_highest_atom_but_H_ang": [1.9, 1.9], "largest_move_of_a_slab_atom_but_H_ang": 0.08, "bader_charge_e": -0.46, "atoms'_Hirshfeld_moments_muB": [0.0, 0.0], "moment_of_the_cell_muB": 0.0, "work_function_eV": 4.76, "binding_within_the_cluster_lifted_off_and_frozen_eV": 1.94, "binding_of_that_frozen_cluster_to_the_slab_eV": 6.14, "distance_to_its_periodic_image_ang": 11.2, "atoms_from_its_middle_ang": ["Cu 1.25 0.09 0.00", "Cu -1.25 -0.09 0.00"], "nearest_slab_atoms_ang": ["W 0.42 -1.35 -1.85", "W -0.42 1.35 -1.85", "W 2.33 1.34 -1.90", "W -2.33 -1.34 -1.90", "W 3.17 -1.27 -1.86", "W -3.18 1.28 -1.86"]}}, "lone_adatom": {"binding_against_the_free_atom_eV": {"r²SCAN+rVV10": 3.93, "RPBE": 3.07, "PBEsol": 3.88}, "in_r²SCAN+rVV10": {"each_atom's_nearest_in_the_slab_ang": ["W 2.49, W 2.49, W 2.87"], "heights_over_the_clean_slab's_highest_atom_but_H_ang": [1.89], "largest_move_of_a_slab_atom_but_H_ang": 0.05, "bader_charge_e": -0.23, "atoms'_Hirshfeld_moments_muB": [0.0], "moment_of_the_cell_muB": 0.0, "work_function_eV": 4.82}}, "free_atom's_unpaired_electrons": {"r²SCAN+rVV10": 1.0, "RPBE": 1.0, "PBEsol": 1.0}, "bulk_metal_cohesive_energy_eV": {"r²SCAN+rVV10": 4.14, "RPBE": 3.04, "PBEsol": 4.08}, "clean_slab_in_r²SCAN+rVV10": {"work_function_eV": 4.98}, "run_times": ["search for a cluster's structures on the learned potential PET-MAD-S v1.6.0, 2 runs (97 to 98 atoms): 155 to 365 s each on 8 vCPUs (AMD EPYC).", "search for a cluster's structures on the learned potential PET-OMat-S v1.0.0, 2 runs (97 to 98 atoms): 128 to 238 s each on 8 vCPUs (AMD EPYC).", "r²SCAN+rVV10 points of a first look at a cluster (first steps chosen on PET-MAD-S v1.6.0, corrected to them), in the DFT code, 3 runs (97 to 98 atoms): 133 to 153 s each on 8 vCPUs (AMD EPYC).", "r²SCAN+rVV10 points of a first look at a cluster (first steps chosen on PET-OMat-S v1.0.0, corrected to them), in the DFT code, 4 runs (97 to 98 atoms): 150 to 221 s each on 8 vCPUs (AMD EPYC).", "r²SCAN+rVV10 points that relax a cluster (first steps chosen on PET-OMat-S v1.0.0, corrected to them), in the DFT code (98 atoms): 584 s on 8 vCPUs (AMD EPYC).", "r²SCAN+rVV10 points that relax a cluster, with the search for lower states (first steps chosen on PET-MAD-S v1.6.0, corrected to them), in the DFT code, 2 runs (97 to 98 atoms): 400 to 505 s each on 32 vCPUs (AMD EPYC).", "RPBE points that relax a cluster, with the search for lower states (first steps chosen on PET-MAD-S v1.6.0, corrected to them), in the DFT code, 2 runs (97 to 98 atoms): 205 to 232 s each on 32 vCPUs (AMD EPYC).", "PBEsol points that relax a cluster, with the search for lower states (first steps chosen on PET-MAD-S v1.6.0, corrected to them), in the DFT code, 2 runs (97 to 98 atoms): 142 to 151 s each on 32 vCPUs (AMD EPYC).", "r²SCAN+rVV10 single points of a cluster lifted off its slab, with the search for lower states, in the DFT code (2 atoms): 23 s on 8 vCPUs (AMD EPYC).", "r²SCAN+rVV10 relaxation of a bulk metal in the DFT code, 2 runs (1 atoms): 8 to 9 s each on 8 vCPUs (AMD EPYC).", "r²SCAN+rVV10 relaxation of a clean slab (96 atoms): 824 s on 16 vCPUs (AMD EPYC).", "test of whether clusters break a slab's bonds, on the learned potential PET-MAD-S v1.6.0 (100 atoms): 98 s on 4 vCPUs (AMD EPYC).", "test of whether clusters break a slab's bonds, on the learned potential PET-OMat-S v1.0.0 (100 atoms): 82 s on 4 vCPUs (AMD EPYC).", "RPBE relaxation of a bulk metal in the DFT code, 2 runs (1 atoms): 6 to 7 s each on 8 vCPUs (AMD EPYC).", "RPBE relaxation of a clean slab, 2 runs (96 atoms): 51 to 426 s each on 16 vCPUs (AMD EPYC).", "PBEsol relaxation of a bulk metal in the DFT code, 2 runs (1 atoms): 7 to 8 s each on 8 vCPUs (AMD EPYC).", "PBEsol relaxation of a clean slab, 2 runs (96 atoms): 50 to 368 s each on 16 vCPUs (AMD EPYC).", "r²SCAN+rVV10 single point of a clean slab, with the search for lower states, in the DFT code (96 atoms): 764 s on 16 vCPUs (AMD EPYC).", "r²SCAN+rVV10 states of a free atom in the DFT code (1 atoms): 31 s on 8 vCPUs (AMD EPYC).", "RPBE single point of a clean slab, with the search for lower states, in the DFT code (96 atoms): 435 s on 16 vCPUs (AMD EPYC).", "RPBE states of a free atom in the DFT code (1 atoms): 11 s on 8 vCPUs (AMD EPYC).", "PBEsol single point of a clean slab, with the search for lower states, in the DFT code (96 atoms): 374 s on 16 vCPUs (AMD EPYC).", "PBEsol states of a free atom in the DFT code (1 atoms): 11 s on 8 vCPUs (AMD EPYC)."]}